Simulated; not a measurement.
{"property": "local vibrational modes of a defect", "host": "4H-SiC", "formula": "SiC", "defect": "Ga on a site of Si paired with an interstitial O", "symbol": "Ga_Si–O_i", "charge": "0", "space_group_of_the_host": "P6_3mc", "series": ["Local modes of an interstitial O paired with another defect, in 4H-SiC", "Local modes of Ga_Si–O_i in 4H-SiC, by charge", "Local modes of Ga_Si–O_i(0) across hosts"], "method": "Every value is calculated by DFT, and not measured, in the plane-wave PAW program VASP 6.6.1, and is in the meta-GGA r²SCAN unless it's under another method's name. The cell has 96 sites, on the lattice of r²SCAN in our DFT code, with one mean-value k-point, a cutoff of 500 eV and the PAW files C_GW_new, Ga_d_GW, O_GW_new and Si. Each run began with a rough one in PBEsol. The form and spin that it starts from were the lowest at this charge in HSE06, in a search of many sites, shapes and spins in our DFT code, on an earlier build, in which this charge is stable for some Fermi levels. That leaves out states whose carrier spreads into the host's bands. Such a search misses a lower form in about 4% of cases. r²SCAN relaxed that start, and moved the light atom (O#1) by ±0.02 Å along three axes. The other force constants began as the perfect supercell's in r²SCAN, with guessed springs for new bonds. Those that a local mode needs were then calculated, by further moves along it, until at least 95% of it lay along calculated moves. That analysis is by our own code. To compare methods, the screened hybrid HSE06 and the GGAs PBEsol and RPBE were each set to relax the defect in that cell, and to move it there along the highest of those modes, up to three (only the highest of a degenerate set), allowing for a small change in their shape. All keep that one lattice. Each method's own would change its values. There is no dispersion term, spin–orbit coupling, temperature or zero-point expansion of the lattice.", "lab_check": "For modes of heavier atoms, r²SCAN passed a check against 45 measured lines in semiconductors, with none in an oxide. It found no mode for one. Its harmonic values of the rest were 2.0% off on average and 9% at worst, and its changes between defects in one host were 8% off, with the right sign in 269 of the 270 that were over 3%. HSE06 was about 2% off, and PBEsol and RPBE 3 to 4% too low. Over both H and heavier atoms, 45 isotope shifts were 4.6% off. Most of the measured lines were read in abstracts, reviews and tables, and no mode in a gap of the host's bands was among them.", "known_error": "In 95 defects in oxides, nitrides and other crystals with wide gaps, a cell of about twice this size changed local modes by 0.5% on average and 2.6% at most, but for one that relaxed otherwise. A 2×2×2 k-mesh changed those of about 120 defects by 0.2% on average and 3% at most. Harder PAW files at 950 eV changed 115 defects' modes by 0.5% on average and 7% at most. Moving every atom changed three defects' by at most 0.2%. A mode near a band's edge can count as local in one cell and not in another, and one can be missed if it's weakly localised, above all in a gap, or if it lies mostly on a displaced neighbour. Under 1,000 cm⁻¹ HSE06's values, which come from its forces, are now and then rough. ", "definitions": "A local mode here lies outside the perfect crystal's phonon bands (over 1% above their top, or in a gap and 2.5% clear of them), and has at least 30% of its kinetic energy on the light atoms and their neighbours. The defect's other atoms may have modes of their own, which are given apart, and only where they were calculated and lie over 2% above the bands. The point group is that of the atoms within about 3 Å of the defect, to 0.05 Å. Modes that it makes degenerate are given as one, at their mean, since the cell's shape and its k-points can split them, and can lower the point group too. Wavenumbers are harmonic unless they're called anharmonic, and are for each element's commonest isotope. Whether a mode shows in infrared absorption or Raman scattering isn't calculated. A light atom's force constants and own wavenumbers are with every other atom held, along its three principal axes, and aren't lines of a spectrum. Its quartiles are those of the wavenumbers among which its kinetic energy along that axis is shared once all atoms move. Inside the host's bands these are rough, since they rest mostly on the perfect crystal's force constants, and are no sharp lines. A small v is a vacancy.", "structure_in_r²SCAN": {"shape": "One O lies 0.84 Å from a 4-fold site of C, with 1 C at 1.36 Å, 1 Si at 1.64 Å and 1 Ga at 2.00 Å. One Ga lies on a 4-fold site of Si, with 4 C at 1.94 to 2.46 Å and 1 O at 2.00 Å. Those two atoms are 2.00 Å apart. Of the host's other atoms, these have drawn apart: Si–C from 1.90 to 2.62 Å.", "point_group": "Cs", "atoms_Å": {"O#1": "0.000 0.000 0.000", "C#2": "-0.002 -0.937 0.991", "Si#3": "-0.002 -0.450 -1.582", "Ga#4": "-0.001 1.505 1.310", "Si#5": "-1.657 -1.556 1.377", "Si#6": "1.655 -1.556 1.377"}, "largest_force_left_eV/Å": 0.004}, "electrons_in_r²SCAN": {"net_spin_μB": 1, "moments_in_the_atoms'_spheres_μB": {"O#1": 0.08, "C#2": 0.42}, "least_gap_within_one_spin_at_the_k_point_eV": 2.24, "energies_of_other_net_spins_above_it_unrelaxed_eV": {"3 μB": 2.98}}, "top_of_the_host's_phonon_bands_in_r²SCAN": "956 cm⁻¹, from the force constants of a perfect cell of 160 sites. Those lack the long-range field of the longest longitudinal optical waves, which may lie higher, or in a gap. Without that field a gap among the optical bands can also close, and a mode in it then isn't listed.", "local_modes": [{"r²SCAN_wavenumber_cm⁻¹": 1281, "degeneracy": 1, "lies": "34% above the host's phonon bands", "motion": "It mainly stretches C#2–O#1.", "shares_of_its_kinetic_energy": {"C#2": 0.53, "O#1": 0.45}, "moves_for_a_longest_of_1": {"O#1": "0.00 0.43 -0.67", "C#2": "-0.01 -0.71 0.71", "Si#3": "0.00 0.04 0.05", "Si#5": "0.05 0.01 -0.01", "Si#6": "-0.05 0.01 -0.01"}, "changes_of_bonds_with_those_moves": {"O#1–C#2": 1.78, "O#1–Si#3": -0.59, "O#1–Ga#4": 0.13}, "direction_of_O#1's_move": "32° from the c axis", "isotopes_in_r²SCAN": [{"change": "¹⁸O in place of ¹⁶O at O#1", "wavenumber_cm⁻¹": 1250, "shift_cm⁻¹": -31.8}, {"change": "¹³C in place of ¹²C at C#2", "wavenumber_cm⁻¹": 1255, "shift_cm⁻¹": -26.1}], "by_method_cm⁻¹": {"r²SCAN": 1281, "HSE06": 1328, "PBEsol": 1271, "RPBE": 1259}, "methods'_range_as_%_of_their_mean": 5.4}, {"r²SCAN_wavenumber_cm⁻¹": 1020, "degeneracy": 1, "lies": "7% above the host's phonon bands", "motion": "It's mostly a motion of other atoms, with under a tenth of its kinetic energy on O#1.", "shares_of_its_kinetic_energy": {"C#2": 0.77, "Si#5": 0.1, "Si#6": 0.1}, "moves_for_a_longest_of_1": {"C#2": "1.00 0.00 0.00", "Si#5": "-0.23 -0.05 0.03", "Si#6": "-0.23 0.04 -0.03"}, "isotopes_in_r²SCAN": [{"change": "¹³C in place of ¹²C at C#2", "wavenumber_cm⁻¹": 990, "shift_cm⁻¹": -30.1}], "by_method_cm⁻¹": {"r²SCAN": 1020, "HSE06": 1022, "PBEsol": 990, "RPBE": 1000}, "methods'_range_as_%_of_their_mean": 3.2}], "light_atoms_in_r²SCAN": [{"atom": "O#1", "neighbours_Å": {"C#2": 1.363, "Si#3": 1.645, "Ga#4": 1.995}, "principal_axes": [{"axis": "0.00 -0.41 0.91", "force_constant_eV/Å²": 54.0, "own_wavenumber_cm⁻¹": 958, "quartiles_cm⁻¹": [520, 850, 1280]}, {"axis": "0.00 0.91 0.41", "force_constant_eV/Å²": 22.3, "own_wavenumber_cm⁻¹": 615, "quartiles_cm⁻¹": [420, 500, 830]}, {"axis": "1.00 0.00 0.00", "force_constant_eV/Å²": 4.77, "own_wavenumber_cm⁻¹": 285, "quartiles_cm⁻¹": [200, 200, 340]}]}], "bonds_by_method_Å": {"O#1–C#2": {"r²SCAN": 1.363, "HSE06": 1.353, "PBEsol": 1.36, "RPBE": 1.367}}, "host_crystal": {"primitive_cell_Å": ["3.0779 0.0000 0.0000", "-1.5390 2.6655 0.0000", "0.0000 0.0000 10.0772"], "supercell_matrices": {"96 sites": [[4, 2, 0], [-2, 2, 0], [1, 2, 1]]}}, "run_times": ["r²SCAN relaxation, force constants and local modes, in VASP, in the small cell (97 atoms): 4,585 s on 16 vCPUs (Intel Xeon).", "HSE06 relaxation and displacements, in VASP, in the small cell (97 atoms): 2,308 s on 32 vCPUs (Intel Xeon).", "PBEsol relaxation and displacements, in VASP, in the small cell (97 atoms): 689 s on 16 vCPUs (AMD EPYC).", "RPBE relaxation and displacements, in VASP, in the small cell (97 atoms): 730 s on 16 vCPUs (AMD EPYC).", "r²SCAN single point at another spin, in VASP, in the small cell (97 atoms): 141 s on 16 vCPUs (Intel Xeon)."]}